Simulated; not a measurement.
{"material": "P-3m1 Ba₃MgNb₂O₉(01-11) on P4₂/mnm GeO₂(100)", "family": "junctions of semiconductors and insulators", "design": {"substrate": "GeO2", "film": "Ba3MgNb2O9", "fit": 1}, "method": "One abrupt interface between two stoichiometric slabs in vacuum, at 0 K, with the film strained to the substrate. Indices are on the axes of each space group's standard setting. Each crystal was relaxed beforehand in r²SCAN+rVV10 in VASP. The learned potential PET-MAD ranked its faces and endings, and with D3 chose the arrangement, and but for magnetic metals and some other magnets set the film's thinning and inner displacements and each slab's far face, which DFT holds as they are. r²SCAN+rVV10 in our DFT code (PAW, 480 eV, dipole correction) relaxed up to 6 Å on each side of the interface, and the same atoms of each slab alone, for up to three pairs of endings. The values are those of the pair with the highest work of separation less the cost of its two cuts, which is the potential's less what the bare slabs gain in DFT. Band edges are those of the unstrained bulk crystals in HSE06, plus any spin–orbit shift from r²SCAN in VASP, lined up by the atoms' potentials in each slab's middle, and followed to the interface along any field there.", "check_against_measurements": {"summary": "The valence offsets were compared with published measurements on 103 pairs, whatever face was measured, and the conduction offsets on 40, many of them derived from measured gaps. They were 0.91 and 0.93 eV off (root mean square). Half of the valence offsets were within 0.38 eV, but 19 missed by over 1 eV, and the worst by 3.9 eV. Sorted afterwards, those with a face that is said to be made neutral by a partly filled plane, or with a warning of a field, did no better than predicting no change, and those with a gap of over 6 eV were about 1.2 eV off. The work and the dipole are unchecked. About a fifth of the library was added after this comparison: most of its magnets, ordered alloys and semimetals, every crystal of over 24 atoms, and those with Pr, Nd or a noble gas.", "properties": {"valence offset": {"bar": "missed, with a mean error in a change of 0.92 eV, against a bar of 0.35 and 1.76 for predicting no change", "least_change_taken_as_resolved": "0.95 eV"}, "conduction offset": {"bar": "missed, with a mean error in a change of 0.70 eV, against a bar of 0.35 and 1.42 for predicting no change", "least_change_taken_as_resolved": "0.95 eV"}}}, "warnings": ["Nothing tests how far the two crystals would react in time, or whether this interface could be grown. Other faces, endings or oxygen contents can give very different values."], "caution": "Some of these results are doubtful; see the notes after them.", "substrate": {"formula": "GeO2", "space_group": "P4_2/mnm", "lattice_lengths_A": [4.4, 4.4, 2.875], "face": "(100)", "cells_in_the_ending": 1, "outer_planes_before_relaxing": "O, Ge at 0.9 Å, O at 1.7 Å, O at 2.2 Å", "on_the_relaxed_bare_face": "each element's outermost atom lies at a depth of 0.0 Å for O and 1.0 Å for Ge", "hse06_gap_eV": 3.75, "r2scan_rvv10_gap_without_spin_orbit_coupling_eV": 2.51, "spin_orbit_coupling_included": true, "bare_ionisation_energy_eV": 9.57, "bare_electron_affinity_eV": 5.82}, "film": {"formula": "Ba3MgNb2O9", "space_group": "P-3m1", "lattice_lengths_A": [5.762, 5.762, 7.072], "face": "(01-11)", "cells_in_the_ending": 1, "outer_planes_before_relaxing": "MgNb₂O₆, Ba₃O₃ at 2.1 Å", "on_the_relaxed_bare_face": "each element's outermost atom lies at a depth of 0.0 Å for O, 0.0 Å for Mg, 0.1 Å for Nb and 1.9 Å for Ba", "note": "The lattice lengths are the unstrained crystal's, and the bare levels the strained film's.", "hse06_gap_eV": 4.26, "r2scan_rvv10_gap_without_spin_orbit_coupling_eV": 3.29, "spin_orbit_coupling_included": true, "bare_ionisation_energy_eV": 7.32, "bare_electron_affinity_eV": 3.06}, "fit": "1 cell of Ba₃MgNb₂O₉(01-11) on 4 of GeO₂(100), with [2-1-10] along [001], in 50.6 Å² and 171 atoms; the film is strained by +1.7% and −0.2% in the plane and −0.3% along its normal", "values": {"valence_offset_eV": -0.25, "conduction_offset_eV": 0.26, "work_of_separation_J_per_m2": 1.24, "shortest_distance_across_A": 1.87, "interface_dipole_eV": -2.5, "alignment": "straddling (type I), with the lower conduction edge in GeO₂ and the higher valence edge in GeO₂"}, "standard_errors": {"work_of_separation_J_per_m2": 0.37, "valence_offset_eV": 1.75, "conduction_offset_eV": 1.75, "interface_dipole_eV": 0.5, "shortest_distance_across_A": 0.56}, "definitions": {"valence_offset_eV": "The film's valence edge less the substrate's.", "conduction_offset_eV": "The film's conduction edge less the substrate's.", "work_of_separation_J_per_m2": "The energy to part the interface into two relaxed slabs, with the film still strained.", "shortest_distance_across_A": "The shortest distance between an atom of the substrate and one of the film.", "interface_dipole_eV": "How far joining raises the film's levels against the substrate's, from where a common vacuum level puts them.", "standard_errors": "Rough allowances for tied endings, a field in a slab, charge in r²SCAN's bands or a semimetal's gap on the k-mesh. They aren't statistical, and leave out the method's own error."}, "search": ["the learned potential PET-MAD, with D3's dispersion, relaxed 32 placings of 2 pairs of endings, and has a work of separation of 0.80 J/m² for this one", "GeO₂ ends, before relaxing and in one cell of its face, in O, Ge at 0.9 Å, O at 1.7 Å, O at 2.2 Å", "Ba₃MgNb₂O₉ ends, before relaxing and in one cell of its face, in MgNb₂O₆, Ba₃O₃ at 2.1 Å"], "other_endings": ["in the same DFT with Ba₃MgNb₂O₉ ending in Ba₃O₃, MgNb₂O₆ at 2.1 Å, which ranks 0.73 J/m² behind: valence offset +3.25 eV, conduction offset +3.76 eV, dipole −1.50 eV and work of separation 0.50 J/m², with a bare ionisation energy of 4.82 eV for Ba₃MgNb₂O₉ and Ba–O nearest across (its joined cell's furthest atom, of O, moved 0.29 Å; less sure, for a field in a slab and charge in r²SCAN's own bands)", "another pair of endings ties with the first, in this ranking or in the potential's alone, so its values could have come first"], "bonding": "shortest distance across 1.87 Å (O–Ge, the film's atom first); contacts within 1.17 times their covalent radii and 0.7 Å of both atoms' shortest: O–Ge 4.0 per nm² at 1.87 Å, Mg–O 2.0 per nm² at 1.91 Å, Nb–O 4.0 per nm² at 2.09–2.31 Å", "structure": {"cell_A": [[-5.751, 0.0, 0.0], [-2.875, -8.799, 0.0], [0.0, 0.0, 51.2]], "symbols": "O Ge O O Ge O O Ge O O Ge O O Ge O O Ge O O Ge O O Ge O O Ge O O Ge O O Ge O O Ge O O Ge O O Ge O O Ge O O Ge O O Ge O O Ge O O Ge O O Ge O O Ge O O Ge O O Ge O O Ge O O Ge O O Ge O O Ge O O Ge O O Ge O O Ge O O Ge O O Ge O O Ba Ba Ba O O Nb O O Mg O O O O Nb O Ba Ba O Ba O Nb O O Mg O O O O Nb O Ba Ba O Ba O Nb O O Mg O O O O Nb O Ba Ba O Ba O Nb O O Mg O O O O Nb O Ba Ba O Ba O Nb O O Mg O O O O Nb", "substrate_atoms": 96, "positions_from_the_learned_potential_A": [[-5.75, -2.8, 6.74], [-4.31, -2.27, 7.71], [-5.75, -1.2, 8.48], [-4.31, -3.48, 9.1], [-5.75, -4.4, 9.91], [-4.31, -0.85, 10.76], [-5.75, -3.05, 11.26], [-4.31, -2.2, 12.12], [-5.75, -1.34, 12.97], [-4.31, -3.54, 13.46], [-5.75, -4.4, 14.31], [-4.31, -0.86, 15.17], [-5.75, -3.06, 15.66], [-4.31, -2.2, 16.51], [-5.75, -1.34, 17.37], [-4.31, -3.54, 17.86], [-5.75, -4.4, 18.71], [-4.31, -0.85, 19.6], [-5.75, -3.07, 20.12], [-4.31, -2.19, 20.94], [-5.77, -1.28, 21.79], [-4.31, -3.37, 22.4], [-5.73, -4.49, 23.12], [-4.31, -0.67, 24.05], [-2.88, -2.8, 6.74], [-1.44, -2.27, 7.71], [-2.88, -1.2, 8.48], [-1.44, -3.48, 9.1], [-2.88, -4.4, 9.91], [-1.44, -0.85, 10.76], [-2.88, -3.05, 11.26], [-1.44, -2.2, 12.12], [-2.88, -1.34, 12.97], [-1.44, -3.54, 13.46], [-2.88, -4.4, 14.31], [-1.44, -0.86, 15.17], [-2.88, -3.06, 15.66], [-1.44, -2.2, 16.51], [-2.88, -1.34, 17.37], [-1.44, -3.54, 17.86], [-2.88, -4.4, 18.71], [-1.44, -0.85, 19.6], [-2.88, -3.07, 20.12], [-1.44, -2.2, 20.93], [-2.86, -1.28, 21.79], [-1.44, -3.4, 22.43], [-2.89, -4.5, 23.12], [-1.43, -0.31, 24.19], [-5.75, -7.2, 6.74], [-4.31, -6.67, 7.71], [-5.75, -5.6, 8.48], [-4.31, -7.88, 9.1], [-5.75, -8.8, 9.91], [-4.31, -5.25, 10.76], [-5.75, -7.45, 11.26], [-4.31, -6.6, 12.12], [-5.75, -5.74, 12.97], [-4.31, -7.94, 13.46], [-2.88, 0.0, 14.31], [-4.31, -5.26, 15.17], [-5.75, -7.46, 15.66], [-4.31, -6.6, 16.51], [-5.75, -5.74, 17.37], [-4.31, -7.94, 17.86], [-2.88, 0.0, 18.71], [-4.31, -5.25, 19.57], [-5.76, -7.46, 20.08], [-4.31, -6.58, 20.89], [-5.75, -5.67, 21.71], [-4.31, -7.81, 22.28], [-2.89, -0.01, 23.09], [-4.31, -5.15, 24.0], [-2.88, -7.2, 6.74], [-7.19, -6.67, 7.71], [-2.88, -5.6, 8.48], [-7.19, -7.88, 9.1], [-2.88, -8.8, 9.91], [-7.19, -5.25, 10.76], [-2.88, -7.45, 11.26], [-7.19, -6.6, 12.12], [-2.88, -5.74, 12.97], [-7.19, -7.94, 13.46], [0.0, 0.0, 14.31], [-7.19, -5.26, 15.17], [-2.88, -7.46, 15.66], [-7.19, -6.6, 16.51], [-2.88, -5.74, 17.37], [-7.19, -7.94, 17.86], [0.0, 0.0, 18.71], [-7.19, -5.24, 19.57], [-2.86, -7.46, 20.09], [-7.19, -6.57, 20.89], [-2.87, -5.67, 21.71], [-7.19, -7.76, 22.38], [-5.73, -0.01, 23.09], [-7.19, -5.16, 24.02], [-4.32, -2.22, 44.46], [-1.43, -2.26, 44.24], [-4.31, -4.94, 44.3], [-7.18, -8.31, 44.3], [-7.19, -5.17, 44.33], [-4.31, -8.12, 44.34], [-4.31, -8.13, 42.42], [-5.79, -3.77, 42.36], [-2.84, -3.77, 42.36], [-4.31, -2.22, 42.38], [-5.74, -6.65, 42.37], [-2.89, -6.64, 42.37], [-2.83, -0.69, 42.36], [-5.8, -0.69, 42.36], [-7.19, -5.13, 42.36], [-7.19, -5.21, 40.39], [-4.31, -5.17, 40.3], [-7.19, -8.09, 40.3], [-4.32, -8.1, 40.31], [-1.44, -2.25, 40.32], [-4.31, -2.21, 40.26], [-4.31, -2.3, 38.34], [-2.92, -6.7, 38.29], [-5.71, -6.7, 38.29], [-7.19, -5.17, 38.29], [-5.75, -0.77, 38.29], [-2.88, -0.77, 38.29], [-5.71, -3.63, 38.28], [-2.92, -3.63, 38.28], [-4.31, -8.03, 38.23], [-4.31, -8.12, 36.31], [-7.19, -8.1, 36.25], [-1.44, -2.23, 36.26], [-4.32, -2.23, 36.26], [-4.31, -5.16, 36.26], [-7.19, -5.14, 36.2], [-7.19, -5.23, 34.27], [-2.92, -0.83, 34.23], [-5.71, -0.83, 34.23], [-4.31, -8.09, 34.22], [-2.88, -3.69, 34.22], [-5.75, -3.69, 34.22], [-2.83, -6.55, 34.22], [-5.8, -6.55, 34.22], [-4.31, -2.15, 34.17], [-4.31, -2.24, 32.25], [-4.31, -5.15, 32.19], [-1.44, -2.22, 32.18], [-7.19, -5.15, 32.19], [-7.19, -8.08, 32.19], [-4.31, -8.07, 32.13], [-4.31, -8.15, 30.21], [-5.8, -3.77, 30.2], [-2.83, -3.77, 30.2], [-4.31, -2.25, 30.14], [-5.77, -6.61, 30.2], [-2.87, -6.61, 30.2], [-2.83, -0.68, 30.16], [-5.79, -0.68, 30.16], [-7.19, -5.09, 30.07], [-7.19, -5.15, 28.15], [-7.19, -8.04, 28.09], [-4.31, -5.12, 27.93], [-4.31, -7.97, 28.18], [-1.44, -2.27, 28.03], [-4.31, -2.36, 28.08], [-4.31, -2.2, 26.21], [-2.94, -6.77, 26.12], [-5.68, -6.77, 26.11], [-7.19, -5.19, 26.04], [-5.76, -0.72, 26.42], [-2.87, -0.72, 26.42], [-5.69, -3.49, 25.97], [-2.94, -3.5, 25.97], [-4.31, -8.07, 26.22]], "relaxed_positions_A": [[-5.75, -2.8, 6.74], [-4.31, -2.27, 7.71], [-5.75, -1.2, 8.48], [-4.31, -3.48, 9.1], [-5.75, -4.4, 9.91], [-4.31, -0.85, 10.76], [-5.75, -3.05, 11.26], [-4.31, -2.2, 12.12], [-5.75, -1.34, 12.97], [-4.31, -3.54, 13.46], [-5.75, -4.4, 14.31], [-4.31, -0.86, 15.17], [-5.75, -3.06, 15.66], [-4.31, -2.2, 16.51], [-5.75, -1.34, 17.37], [-4.31, -3.54, 17.86], [-5.75, -4.4, 18.71], [-4.31, -0.87, 19.58], [-5.75, -3.07, 20.07], [-4.31, -2.26, 20.92], [-5.76, -1.33, 21.75], [-4.31, -3.45, 22.32], [-5.73, -4.41, 23.26], [-4.31, -0.66, 24.01], [-2.88, -2.8, 6.74], [-1.44, -2.27, 7.71], [-2.88, -1.2, 8.48], [-1.44, -3.48, 9.1], [-2.88, -4.4, 9.91], [-1.44, -0.85, 10.76], [-2.88, -3.05, 11.26], [-1.44, -2.2, 12.12], [-2.88, -1.34, 12.97], [-1.44, -3.54, 13.46], [-2.88, -4.4, 14.31], [-1.44, -0.86, 15.17], [-2.88, -3.06, 15.66], [-1.44, -2.2, 16.51], [-2.88, -1.34, 17.37], [-1.44, -3.54, 17.86], [-2.88, -4.4, 18.71], [-1.44, -0.87, 19.58], [-2.87, -3.07, 20.07], [-1.44, -2.27, 20.93], [-2.86, -1.33, 21.75], [-1.44, -3.47, 22.36], [-2.9, -4.41, 23.26], [-1.44, -0.49, 24.08], [-5.75, -7.2, 6.74], [-4.31, -6.67, 7.71], [-5.75, -5.6, 8.48], [-4.31, -7.88, 9.1], [-5.75, -8.8, 9.91], [-4.31, -5.25, 10.76], [-5.75, -7.45, 11.26], [-4.31, -6.6, 12.12], [-5.75, -5.74, 12.97], [-4.31, -7.94, 13.46], [-2.88, 0.0, 14.31], [-4.31, -5.26, 15.17], [-5.75, -7.46, 15.66], [-4.31, -6.6, 16.51], [-5.75, -5.74, 17.37], [-4.31, -7.94, 17.86], [-2.88, 0.0, 18.71], [-4.31, -5.25, 19.54], [-5.75, -7.46, 20.08], [-4.31, -6.52, 20.92], [-5.76, -5.67, 21.71], [-4.31, -7.85, 22.27], [-2.89, -0.04, 22.97], [-4.31, -5.37, 23.9], [-2.88, -7.2, 6.74], [-7.19, -6.67, 7.71], [-2.88, -5.6, 8.48], [-7.19, -7.88, 9.1], [-2.88, -8.8, 9.91], [-7.19, -5.25, 10.76], [-2.88, -7.45, 11.26], [-7.19, -6.6, 12.12], [-2.88, -5.74, 12.97], [-7.19, -7.94, 13.46], [0.0, 0.0, 14.31], [-7.19, -5.26, 15.17], [-2.88, -7.46, 15.66], [-7.19, -6.6, 16.51], [-2.88, -5.74, 17.37], [-7.19, -7.94, 17.86], [0.0, 0.0, 18.71], [-7.19, -5.24, 19.54], [-2.87, -7.46, 20.08], [-7.19, -6.52, 20.9], [-2.86, -5.67, 21.71], [-7.19, -7.82, 22.34], [-5.74, -0.04, 22.97], [-7.19, -5.31, 23.97], [-4.32, -2.64, 44.18], [-1.43, -2.68, 43.97], [-4.31, -5.35, 44.02], [-7.18, -8.72, 44.03], [-7.19, -5.59, 44.05], [-4.31, -8.54, 44.07], [-4.31, -8.55, 42.15], [-5.79, -4.18, 42.08], [-2.84, -4.18, 42.08], [-4.31, -2.64, 42.1], [-5.74, -7.06, 42.1], [-2.89, -7.06, 42.09], [-2.83, -1.11, 42.08], [-5.79, -1.11, 42.08], [-7.19, -5.55, 42.08], [-7.19, -5.63, 40.11], [-4.31, -5.58, 40.02], [-7.18, -8.51, 40.02], [-4.31, -8.51, 40.04], [-1.44, -2.66, 40.04], [-4.31, -2.62, 39.98], [-4.31, -2.72, 38.07], [-2.92, -7.12, 38.02], [-5.71, -7.12, 38.02], [-7.19, -5.58, 38.01], [-5.75, -1.18, 38.01], [-2.87, -1.18, 38.01], [-5.71, -4.05, 38.01], [-2.92, -4.05, 38.01], [-4.31, -8.45, 37.96], [-4.31, -8.53, 36.04], [-7.19, -8.51, 35.98], [-1.44, -2.65, 35.98], [-4.31, -2.64, 35.98], [-4.31, -5.58, 35.98], [-7.19, -5.56, 35.92], [-7.19, -5.64, 34.0], [-2.92, -1.24, 33.96], [-5.71, -1.25, 33.95], [-4.31, -8.51, 33.95], [-2.88, -4.11, 33.95], [-5.75, -4.11, 33.95], [-2.83, -6.97, 33.94], [-5.79, -6.97, 33.94], [-4.31, -2.57, 33.9], [-4.31, -2.66, 31.97], [-4.31, -5.57, 31.92], [-1.44, -2.64, 31.91], [-7.19, -5.57, 31.92], [-7.19, -8.5, 31.92], [-4.31, -8.48, 31.86], [-4.31, -8.6, 29.95], [-5.79, -4.17, 29.88], [-2.83, -4.17, 29.88], [-4.31, -2.68, 29.88], [-5.77, -7.01, 29.92], [-2.86, -7.01, 29.92], [-2.84, -1.13, 29.85], [-5.79, -1.13, 29.85], [-7.19, -5.5, 29.83], [-7.19, -5.52, 27.83], [-7.19, -8.44, 27.95], [-4.31, -5.59, 27.78], [-4.31, -8.34, 27.99], [-1.44, -2.73, 27.74], [-4.31, -3.03, 27.43], [-4.31, -2.3, 25.65], [-2.95, -7.18, 25.93], [-5.67, -7.18, 25.93], [-7.19, -6.03, 25.73], [-5.77, -1.06, 26.31], [-2.85, -1.06, 26.31], [-5.67, -3.25, 24.73], [-2.96, -3.25, 24.73], [-4.31, -8.48, 26.0]], "largest_force_eV_per_A": 0.151}, "notes_on_the_results": {"warnings": ["The joined cell has rearranged, moving an atom of O in Ba₃MgNb₂O₉ by 1.3 Å, and another search could end elsewhere.", "The crystals have begun to react or mix, and the values include that. These atoms have lost at least half of their shortest bonds to their own crystal, and are bonded to the other: 2 O of Ba₃MgNb₂O₉ (from Mg to Ge)."]}, "run_times": ["structure search with the learned potential PET-MAD and D3 (171 atoms): 657 s on 16 vCPUs (AMD EPYC).", "r²SCAN+rVV10 potentials and edges of a bulk crystal in our DFT code, 2 runs (6 to 15 atoms): 4 to 8 s each on 16 vCPUs (AMD EPYC).", "HSE06 band edges of a bulk crystal in our DFT code, 2 runs (6 to 15 atoms): 5 to 10 s each on 16 vCPUs (AMD EPYC).", "r²SCAN+rVV10 relaxation of a slab in our DFT code, 6 runs (75 to 171 atoms): 69 to 1,849 s each on 16 vCPUs (AMD EPYC, Intel Xeon).", "r²SCAN+rVV10 single point of a slab in our DFT code, 5 runs (75 to 171 atoms): 75 to 260 s each on 16 vCPUs (AMD EPYC, Intel Xeon)."]}